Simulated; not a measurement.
{"property": "how strain changes a point defect's energies", "host": "monoclinic HfO2", "formula": "HfO2", "defect": "F on a site of O paired with Nb on a site of Hf", "symbol": "F_O–Nb_Hf", "method": "Plane-wave PAW DFT, in a supercell of 144 sites with one k-point away from Γ, Gaussian smearing of 0.01 eV and no symmetry, at 0 K and without vibrations, dispersion or spin–orbit coupling. Each charge starts from its own lowest site, structure and spin, which a search of many sites, rebonded shapes and random moves had found in r²SCAN and HSE06, without strain and with an older build. HSE06 relaxed the atoms to 0.005 eV/Å without strain, and to 0.01 at each strain of the series. DD-r²SCAN and r²SCAN each moved the atoms again, without strain. Each method has its own lattice and elastic constants, and its cutoff's middle is 510 eV in HSE06, 570 eV in DD-r²SCAN and 570 eV in r²SCAN. DD-r²SCAN is a dielectric-dependent global hybrid on r²SCAN, whose 22.0% of exact exchange is the inverse of r²SCAN's optical permittivity. Each relaxed cell was searched for lower electronic states, with an open shell's net spin held. A strained one starts from the unstrained structure and magnetic order, so another form may come lower under strain. Dipoles come from the stress less the perfect supercell's, averaged over the defect's own symmetry. Charged formation energies have Kumagai and Oba's correction, with r²SCAN's static permittivity and its slope in the strain. Their dipoles take the band edge's own slope, in place of the program's estimated offset.", "known_error": "Against measurements, and as a share of their mean size, HSE06 missed the volumes of 12 dopants in Si, Ge, GaAs and diamond by 20% on average, the pressure shifts of 16 levels in Si, Ge, GaAs and InP by 19%, and the traceless dipoles of 6 defects in Si and diamond by 26%, with every clear sign right. Most of those levels' shifts are largely the band's own. No other host was checked, and so no oxide or nitride.", "definitions": "Strain and stress are positive in tension. The conventional cell's a lies along x and its b in the plane of x and y, and tensors are listed as xx, yy, zz, yz, xz and xy. The elastic dipole is minus the formation energy's slope in the strain, with the atoms' chemical potentials fixed. The relaxation volume is that energy's slope in the pressure, where 1 Å³ is 6.24 meV/GPa. It's the crystal's change of volume at a fixed number of sites. An atom's listed neighbours are only its nearest, and may leave out bonds that are over about a tenth longer. A charged defect's values depend on where its electrons go, and have the Fermi level tied to the valence band's top unless they name the conduction band. Where a strain splits either edge, dipoles and slopes take its mean, while the series takes the highest valence state and the lowest conduction one. Under biaxial strain the crystal is a film on the named plane with a free face, and under uniaxial stress a bar along the named direction with free sides, both by linear elasticity. The values hold only for the printed form and its copies under the host's symmetry. Any form on an unlike site or along an unlike bond wasn't strained, though it can lie close in energy and have slopes of the other sign.", "notes": ["At the charge +2: In the search this pair lay above its separated parts at every Fermi level, so it isn't bound, and would last only while they can't move.", "By the search it can also take the charge -3, at which it wasn't strained.", "All the methods share a supercell and k-point that needn't have the host's symmetry. Where an unpaired electron has nearly equal orbitals to choose from, that can pick one or turn the dipole."], "host_crystal": {"space_group": "P2_1/c", "a_b_c_Å": {"HSE06": [5.127, 5.174, 5.302], "DD-r²SCAN": [5.102, 5.164, 5.274], "r²SCAN": [5.113, 5.182, 5.295]}, "β_in_HSE06_degrees": 99.6, "volume_per_atom_Å3": {"HSE06": 11.56, "DD-r²SCAN": 11.42, "r²SCAN": 11.53}, "bulk_modulus_GPa": {"HSE06": 209, "DD-r²SCAN": 202, "r²SCAN": 195}, "elastic_constants_in_HSE06_GPa": {"C11": 358, "C12": 180, "C13": 107, "C15": 45, "C22": 421, "C23": 174, "C25": -9, "C33": 305, "C35": 2, "C44": 97, "C46": -11, "C55": 101, "C66": 141}, "band_gap_eV": {"HSE06": 5.72, "DD-r²SCAN": 6.59, "r²SCAN": 4.59}, "gap_under_pressure_meV_per_GPa": {"HSE06": 0.4, "DD-r²SCAN": 7.8, "r²SCAN": 5.4}, "dipole_to_add_per_unit_charge_for_the_conduction_band_in_HSE06_eV": [0.9, 1.7, -2.1, 0.0, -2.7, 0.0]}, "states": [{"charge": 2, "net_spin_μB": 0, "structure_in_HSE06": {"point_group_within_0.1_Å": "1", "in_words": "One Nb has 6 O at 1.92 to 2.16 Å and 1 F at 2.30 Å, and lies on a site of Hf, which in the perfect crystal has 7 neighbours at a mean 2.15 Å. One F has 2 Hf at 2.14 to 2.18 Å, 1 Nb at 2.30 Å and 2 O at 2.43 to 2.50 Å, and lies on a site of O, which in the perfect crystal has 3 neighbours at a mean 2.08 Å.", "nearest_atoms_Å": ["Nb -0.40 0.35 -1.02", "F 0.41 -0.37 1.00", "O 0.74 -1.09 -1.57", "O 1.22 1.34 -0.63", "O -0.99 1.71 -2.30", "O -1.76 -0.77 0.01", "Hf 2.19 0.78 1.28", "O -1.49 -0.70 -2.56", "O -1.40 1.79 0.25", "Hf -0.88 -1.96 1.75"]}, "Bader_charges_and_volumes_in_HSE06": "Nb +2.95 e and 9.0 Å³; F -0.80 e and 11.2 Å³; the perfect host's Hf +2.77 e and 9.8 Å³; the perfect host's O -1.39 e and 12.5 Å³", "elastic_dipole_eV": {"HSE06": [-8.7, -1.7, 1.3, -0.9, 2.1, 3.1], "DD-r²SCAN": [-9.9, -1.6, -1.1, -0.9, 2.4, 3.1], "r²SCAN": [-8.6, -0.9, -0.3, -0.8, 2.2, 3.0]}, "relaxation_volume_Å3": {"HSE06": -2.7, "DD-r²SCAN": -4.3, "r²SCAN": -3.5}, "relaxation_volume_with_the_Fermi_level_at_the_conduction_band_Å3": {"HSE06": -2.5, "DD-r²SCAN": -1.8, "r²SCAN": -1.8}, "slopes_of_the_formation_energy": {"meV_per_%_of_biaxial_strain": {"(0 0 1)": {"HSE06": 122, "DD-r²SCAN": 112, "r²SCAN": 99}}, "meV_per_%_of_strain_under_uniaxial_stress": {"[1 0 0]": {"HSE06": 91, "DD-r²SCAN": 104, "r²SCAN": 94}}}}, {"charge": 1, "net_spin_μB": 1, "structure_in_HSE06": {"point_group_within_0.04_Å": "1", "in_words": "One Nb has 6 O at 1.99 to 2.21 Å and 1 F at 2.22 Å, and lies 0.15 Å from a site of Hf, which in the perfect crystal has 7 neighbours at a mean 2.15 Å. One F has 2 Hf at 2.13 to 2.25 Å, 1 Nb at 2.22 Å and 2 O at 2.48 to 2.53 Å, and lies on a site of O, which in the perfect crystal has 3 neighbours at a mean 2.08 Å. The largest moments, in μB, are 0.79 on Nb.", "nearest_atoms_Å": ["Nb -0.67 -0.80 0.38", "F 0.68 0.78 -0.40", "O 1.08 -1.72 0.57", "O -1.68 -2.22 1.50", "O -1.28 -2.16 -1.08", "O 0.16 0.01 2.11", "Hf 2.43 1.96 -0.11", "O -2.19 0.40 1.30", "O -1.60 0.33 -1.27", "Hf -0.17 1.51 -2.36", "O 1.56 2.55 -1.97"]}, "Bader_charges_and_volumes_in_HSE06": "Nb +2.58 e and 10.4 Å³; F -0.81 e and 11.2 Å³", "elastic_dipole_eV": {"HSE06": [-3.2, -1.1, -0.5, -0.6, 0.1, 3.4], "DD-r²SCAN": [-3.5, -0.8, -1.1, -0.5, 0.3, 3.5], "r²SCAN": [-3.0, -0.4, -0.8, -0.5, 0.1, 3.4]}, "relaxation_volume_Å3": {"HSE06": -1.3, "DD-r²SCAN": -1.7, "r²SCAN": -1.4}, "relaxation_volume_with_the_Fermi_level_at_the_conduction_band_Å3": {"HSE06": -1.2, "DD-r²SCAN": -0.5, "r²SCAN": -0.5}, "slopes_of_the_formation_energy": {"meV_per_%_of_biaxial_strain": {"(0 0 1)": {"HSE06": 38, "DD-r²SCAN": 32, "r²SCAN": 27}}, "meV_per_%_of_strain_under_uniaxial_stress": {"[1 0 0]": {"HSE06": 28, "DD-r²SCAN": 32, "r²SCAN": 29}}}}, {"charge": 0, "net_spin_μB": 2, "structure_in_HSE06": {"point_group_within_0.04_Å": "1", "in_words": "One Nb has 6 O at 2.09 to 2.27 Å and 1 F at 2.21 Å, and lies on a site of Hf, which in the perfect crystal has 7 neighbours at a mean 2.15 Å. One F has 2 Hf at 2.12 to 2.23 Å, 1 Nb at 2.21 Å and 2 O at 2.50 to 2.54 Å, and lies on a site of O, which in the perfect crystal has 3 neighbours at a mean 2.08 Å. The largest moments, in μB, are 1.53 on Nb.", "nearest_atoms_Å": ["Nb -0.67 -0.79 0.39", "F 0.68 0.77 -0.41", "O 1.12 -1.83 0.62", "Hf 2.43 1.93 -0.10", "O 0.17 -0.01 2.18", "O -1.71 -2.30 1.54", "O -1.25 -2.25 -1.14", "O -2.25 0.41 1.36", "Hf -0.17 1.47 -2.36", "O -1.66 0.34 -1.31", "O 1.57 2.52 -1.97"]}, "Bader_charges_and_volumes_in_HSE06": "Nb +2.13 e and 12.1 Å³; F -0.81 e and 11.3 Å³", "elastic_dipole_eV": {"HSE06": [2.3, 0.8, 2.4, -0.6, -1.1, 2.0], "DD-r²SCAN": [3.2, 1.2, 3.5, -0.6, -1.1, 2.1], "r²SCAN": [2.6, 1.0, 3.2, -0.6, -1.4, 2.0]}, "relaxation_volume_Å3": {"HSE06": 1.8, "DD-r²SCAN": 2.8, "r²SCAN": 2.6}, "slopes_of_the_formation_energy": {"meV_per_%_of_biaxial_strain": {"(0 0 1)": {"HSE06": -11, "DD-r²SCAN": -14, "r²SCAN": -10}}, "meV_per_%_of_strain_under_uniaxial_stress": {"[1 0 0]": {"HSE06": -22, "DD-r²SCAN": -30, "r²SCAN": -26}}}}], "levels": [{"transition": "(+2/+1)", "notes": ["These charges' lowest forms are different centres, on unlike sites, along unlike axes or with their parts exchanged. So this level and its shifts hold only if the defect can move from one to the other."], "above_the_valence_band_eV": {"HSE06": 3.38, "DD-r²SCAN": 3.76, "r²SCAN": 2.8}, "growth_of_its_distance_from_the_valence_band_meV_per_GPa": {"HSE06": 9, "DD-r²SCAN": 16, "r²SCAN": 13}, "growth_of_its_distance_from_the_conduction_band_meV_per_GPa": {"HSE06": -8, "DD-r²SCAN": -8, "r²SCAN": -8}}, {"transition": "(+1/0)", "above_the_valence_band_eV": {"HSE06": 4.08, "DD-r²SCAN": 4.48, "r²SCAN": 3.35}, "growth_of_its_distance_from_the_valence_band_meV_per_GPa": {"HSE06": 19, "DD-r²SCAN": 28, "r²SCAN": 25}, "growth_of_its_distance_from_the_conduction_band_meV_per_GPa": {"HSE06": -19, "DD-r²SCAN": -20, "r²SCAN": -19}}], "agreement_of_the_methods": "Each of the defect's volumes and slopes has 3 methods. Of the 15 that aren't close to zero, they agree on every sign, and their range is a median 29% of the largest size. They agree on the order of the charges' volumes.", "series_in_HSE06": {"hydrostatic_pressure": {"volume_change_%": [-1.5, 0.0, 1.5], "pressure_GPa": [3.05, 0.0, -3.16], "band_gap_eV": [5.732, 5.718, 5.723], "charge_+2": {"change_in_formation_energy_meV": [-69, 0, 30], "the_same_at_the_conduction_band_meV": [-41, 0, 40], "mean_distance_from_Nb_to_its_4_nearest_O_Å": [1.963, 1.964, 1.964], "mean_distance_from_F_to_its_2_nearest_Hf_Å": [2.148, 2.157, 2.167]}, "charge_+1": {"change_in_formation_energy_meV": [-31, 0, 18], "the_same_at_the_conduction_band_meV": [-17, 0, 22], "mean_distance_from_Nb_to_its_6_nearest_O_Å": [2.09, 2.098, 2.106], "mean_distance_from_F_to_its_2_nearest_Hf_Å": [2.186, 2.194, 2.202]}, "charge_0": {"change_in_formation_energy_meV": [41, 0, -33], "mean_distance_from_Nb_to_its_6_nearest_O_Å": [2.164, 2.175, 2.186], "mean_distance_from_F_to_its_2_nearest_Hf_Å": [2.169, 2.178, 2.187]}, "(+2/+1)_between_different_centres_above_the_valence_band_eV": [3.421, 3.383, 3.371], "(+1/0)_above_the_valence_band_eV": [4.157, 4.085, 4.034]}, "biaxial_strain_on_(0 0 1)": {"strain_%": [-2.0, -1.0, 0.0, 1.0, 2.0], "stress_GPa": [-8.91, -4.41, 0.0, 4.24, 8.28], "volume_change_per_unit_strain": 1.08, "band_gap_eV": [5.882, 5.782, 5.718, 5.67, 5.63], "rise_of_the_valence_top_beyond_its_mean_slope_meV": [-37, -8, 0, -7, -28], "charge_+2": {"change_in_formation_energy_meV": [-330, -141, 0, 101, 167], "the_same_at_the_conduction_band_meV": [-3, -13, 0, 5, -10], "mean_distance_from_Nb_to_its_4_nearest_O_Å": [1.943, 1.954, 1.964, 1.973, 1.981], "mean_distance_from_F_to_its_2_nearest_Hf_Å": [2.123, 2.139, 2.157, 2.177, 2.197]}, "charge_+1": {"change_in_formation_energy_meV": [-124, -49, 0, 28, 36], "the_same_at_the_conduction_band_meV": [40, 15, 0, -21, -52], "mean_distance_from_Nb_to_its_6_nearest_O_Å": [2.089, 2.093, 2.098, 2.102, 2.106], "mean_distance_from_F_to_its_2_nearest_Hf_Å": [2.195, 2.193, 2.194, 2.194, 2.193]}, "charge_0": {"change_in_formation_energy_meV": [-5, 4, 0, -17, -44], "mean_distance_from_Nb_to_its_6_nearest_O_Å": [2.16, 2.167, 2.175, 2.182, 2.189], "mean_distance_from_F_to_its_2_nearest_Hf_Å": [2.174, 2.175, 2.178, 2.182, 2.185]}, "(+2/+1)_between_different_centres_above_the_valence_band_eV": [3.59, 3.475, 3.383, 3.309, 3.252], "(+1/0)_above_the_valence_band_eV": [4.204, 4.138, 4.085, 4.04, 4.005]}, "uniaxial_stress_along_[1 0 0]": {"strain_%": [-1.0, 0.0, 1.0], "stress_GPa": [-2.48, 0.0, 2.59], "volume_change_per_unit_strain": 0.49, "band_gap_eV": [5.737, 5.718, 5.7], "charge_+2": {"change_in_formation_energy_meV": [-93, 0, 86], "the_same_at_the_conduction_band_meV": [-55, 0, 49], "mean_distance_from_Nb_to_its_4_nearest_O_Å": [1.961, 1.964, 1.966], "mean_distance_from_F_to_its_2_nearest_Hf_Å": [2.15, 2.157, 2.165]}, "charge_+1": {"change_in_formation_energy_meV": [-29, 0, 25], "the_same_at_the_conduction_band_meV": [-11, 0, 6], "mean_distance_from_Nb_to_its_6_nearest_O_Å": [2.097, 2.098, 2.099], "mean_distance_from_F_to_its_2_nearest_Hf_Å": [2.194, 2.194, 2.194]}, "charge_0": {"change_in_formation_energy_meV": [22, 0, -23], "mean_distance_from_Nb_to_its_6_nearest_O_Å": [2.172, 2.175, 2.177], "mean_distance_from_F_to_its_2_nearest_Hf_Å": [2.177, 2.178, 2.18]}, "(+2/+1)_between_different_centres_above_the_valence_band_eV": [3.447, 3.383, 3.322], "(+1/0)_above_the_valence_band_eV": [4.136, 4.085, 4.037]}}, "run_times": ["HSE06 relaxation and search for lower states of the perfect supercell, in the DFT code (144 atoms): 42 s on one H200.", "HSE06 relaxation and search for lower states, in the DFT code, 3 runs (144 atoms): 46 to 59 s each on one H100.", "HSE06 relaxations and searches for lower states under strain of the perfect supercell, in the DFT code, 2 runs (144 atoms): 76 to 92 s each on one H200.", "HSE06 relaxations and searches for lower states under strain of the perfect supercell, in the DFT code (144 atoms): 138 s on one H100.", "HSE06 relaxations and searches for lower states under strain, in the DFT code, 3 runs (144 atoms): 280 to 390 s each on one H100.", "DD-r²SCAN relaxation and search for lower states of the perfect supercell, in the DFT code (144 atoms): 56 s on one H200.", "DD-r²SCAN relaxation and search for lower states, in the DFT code, 3 runs (144 atoms): 63 to 82 s each on one H100.", "r²SCAN relaxation and search for lower states of the perfect supercell, in the DFT code (144 atoms): 178 s on 16 vCPUs (AMD EPYC).", "r²SCAN relaxation and search for lower states, in the DFT code, 3 runs (144 atoms): 267 to 496 s each on 16 vCPUs (AMD EPYC 9755, Intel Xeon 6975P-C)."]}